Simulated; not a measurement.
{"formula": "AgAlP2S6", "space_group": "Fdd2", "property": "infrared spectrum", "method": {"name": "r²SCAN, from the harmonic vibrations at Γ and the Born charges", "program": "dft", "known_error": "In our tests of r²SCAN on 200 measured infrared and Raman lines of 41 crystals, half of the frequencies were within 1.6% and nine in ten within 7%, soft ones worst, but no intensity was compared with a measurement."}, "notes": ["By symmetry, the optical modes are 14A2, seen in Raman spectra alone; and 13A1 + 15B1 + 15B2, seen in both Raman and infrared spectra.", "Only a few kinds of bond are examined in naming a mode's motion, so it may also stretch others.", "The lines are at their harmonic, transverse frequencies. Stability away from Γ wasn't calculated. Intensities are areas, averaged over directions and for a mole of the formula as it's written. A relative one has the largest as 100, and is null where symmetry forbids the line. Brackets give the direction of the field that is absorbed. Only the main shares of the kinetic energy are given.", "The remaining notes are on the crystal's structure and ground state.", "r²SCAN puts Cu's and Ag's filled d levels too high, so such a compound's gap is typically 0.6 to 1.1 eV too narrow, and can close."], "caution": "Some of these results are doubtful; see the notes after them.", "structure": {"cell": {"a": 7.941, "b": 10.835, "c": 20.786}, "sites": [["Ag", "8a", 0, 0, 0], ["Al", "8a", 0, 0, 0.3304], ["P", "16b", 0.1132, 0.4408, 0.671], ["S", "16b", 0.0054, 0.2762, 0.8421], ["S", "16b", 0.0205, 0.2442, 0.5043], ["S", "16b", 0.0297, 0.265, 0.6643]], "relaxed_in": "r²SCAN", "starting_structure": "a guess, made by putting other elements into another crystal's structure, and relaxing or resizing it with learned potentials"}, "values": {"infrared_active_lines": 43, "strongest_line_cm-1": 568, "its_intensity_km_per_mol": 396, "total_intensity_km_per_mol": 3537, "highest_polar_longitudinal_frequency_cm-1": 614, "lines": [{"frequency_cm-1": 28, "symmetry": "B2 (∥ b)", "relative_intensity": 0, "raman_active": true, "kinetic_energy": "Ag 84%"}, {"frequency_cm-1": 32, "symmetry": "B1 (∥ a)", "relative_intensity": 0, "raman_active": true, "kinetic_energy": "Ag 86%"}, {"frequency_cm-1": 43, "symmetry": "A2", "relative_intensity": null, "raman_active": true, "kinetic_energy": "Ag 99%"}, {"frequency_cm-1": 46, "symmetry": "A1 (∥ c)", "relative_intensity": 8, "raman_active": true, "kinetic_energy": "Ag 71%, S 21%"}, {"frequency_cm-1": 54, "symmetry": "B2 (∥ b)", "relative_intensity": 1, "raman_active": true, "kinetic_energy": "S 58%, Ag 21%, P 16%"}, {"frequency_cm-1": 63, "symmetry": "B1 (∥ a)", "relative_intensity": 5, "raman_active": true, "kinetic_energy": "Ag 76%, S 17%"}, {"frequency_cm-1": 68, "symmetry": "B2 (∥ b)", "relative_intensity": 4, "raman_active": true, "kinetic_energy": "Ag 60%, S 30%"}, {"frequency_cm-1": 79, "symmetry": "B1 (∥ a)", "relative_intensity": 0, "raman_active": true, "kinetic_energy": "S 70%, P 21%"}, {"frequency_cm-1": 106, "symmetry": "B2 (∥ b)", "relative_intensity": 0, "raman_active": true, "kinetic_energy": "S 70%, Al 18%"}, {"frequency_cm-1": 109, "symmetry": "A1 (∥ c)", "relative_intensity": 0, "raman_active": true, "kinetic_energy": "S 87%"}, {"frequency_cm-1": 114, "symmetry": "B1 (∥ a)", "relative_intensity": 0, "raman_active": true, "kinetic_energy": "S 92%"}, {"frequency_cm-1": 115, "symmetry": "A2", "relative_intensity": null, "raman_active": true, "kinetic_energy": "S 88%"}, {"frequency_cm-1": 122, "symmetry": "B2 (∥ b)", "relative_intensity": 2, "raman_active": true, "kinetic_energy": "S 87%"}, {"frequency_cm-1": 145, "symmetry": "A2", "relative_intensity": null, "raman_active": true, "kinetic_energy": "S 81%, P 19%"}, {"frequency_cm-1": 146, "symmetry": "B1 (∥ a)", "relative_intensity": 1, "raman_active": true, "kinetic_energy": "S 62%, Al 22%, P 16%"}, {"frequency_cm-1": 148, "symmetry": "B1 (∥ a)", "relative_intensity": 6, "raman_active": true, "kinetic_energy": "S 78%, Al 16%"}, {"frequency_cm-1": 163, "symmetry": "A1 (∥ c)", "relative_intensity": 0, "raman_active": true, "kinetic_energy": "S 96%"}, {"frequency_cm-1": 164, "symmetry": "B2 (∥ b)", "relative_intensity": 3, "raman_active": true, "kinetic_energy": "S 87%"}, {"frequency_cm-1": 170, "symmetry": "A2", "relative_intensity": null, "raman_active": true, "kinetic_energy": "S 80%, P 19%"}, {"frequency_cm-1": 183, "symmetry": "A1 (∥ c)", "relative_intensity": 1, "raman_active": true, "kinetic_energy": "S 93%"}, {"frequency_cm-1": 189, "symmetry": "A2", "relative_intensity": null, "raman_active": true, "kinetic_energy": "S 96%"}, {"frequency_cm-1": 197, "symmetry": "B1 (∥ a)", "relative_intensity": 0, "raman_active": true, "kinetic_energy": "S 72%, Al 17%"}, {"frequency_cm-1": 201, "symmetry": "B2 (∥ b)", "relative_intensity": 16, "raman_active": true, "kinetic_energy": "S 73%"}, {"frequency_cm-1": 206, "symmetry": "A2", "relative_intensity": null, "raman_active": true, "kinetic_energy": "S 84%"}, {"frequency_cm-1": 211, "symmetry": "B1 (∥ a)", "relative_intensity": 9, "raman_active": true, "kinetic_energy": "S 84%"}, {"frequency_cm-1": 214, "symmetry": "A1 (∥ c)", "relative_intensity": 25, "raman_active": true, "kinetic_energy": "S 87%"}, {"frequency_cm-1": 215, "symmetry": "A2", "relative_intensity": null, "raman_active": true, "kinetic_energy": "S 80%, Al 15%"}, {"frequency_cm-1": 217, "symmetry": "B2 (∥ b)", "relative_intensity": 17, "raman_active": true, "kinetic_energy": "S 68%, Al 25%"}, {"frequency_cm-1": 224, "symmetry": "A1 (∥ c)", "relative_intensity": 12, "raman_active": true, "kinetic_energy": "S 82%, P 16%"}, {"frequency_cm-1": 245, "symmetry": "B2 (∥ b)", "relative_intensity": 4, "raman_active": true, "kinetic_energy": "S 52%, P 40%"}, {"frequency_cm-1": 253, "symmetry": "A1 (∥ c)", "relative_intensity": 27, "raman_active": true, "kinetic_energy": "S 56%, Al 33%"}, {"frequency_cm-1": 254, "symmetry": "B1 (∥ a)", "relative_intensity": 0, "raman_active": true, "kinetic_energy": "S 71%, P 28%"}, {"frequency_cm-1": 256, "symmetry": "A2", "relative_intensity": null, "raman_active": true, "kinetic_energy": "S 79%"}, {"frequency_cm-1": 282, "symmetry": "B1 (∥ a)", "relative_intensity": 7, "raman_active": true, "kinetic_energy": "S 59%, P 35%"}, {"frequency_cm-1": 284, "symmetry": "A2", "relative_intensity": null, "raman_active": true, "kinetic_energy": "S 95%"}, {"frequency_cm-1": 287, "symmetry": "A1 (∥ c)", "relative_intensity": 87, "raman_active": true, "kinetic_energy": "S 83%"}, {"frequency_cm-1": 291, "symmetry": "B2 (∥ b)", "relative_intensity": 55, "raman_active": true, "kinetic_energy": "S 74%, P 23%"}, {"frequency_cm-1": 302, "symmetry": "B2 (∥ b)", "relative_intensity": 37, "raman_active": true, "kinetic_energy": "Al 57%, S 42%"}, {"frequency_cm-1": 307, "symmetry": "B1 (∥ a)", "relative_intensity": 49, "raman_active": true, "kinetic_energy": "Al 72%, S 28%"}, {"frequency_cm-1": 315, "symmetry": "A1 (∥ c)", "relative_intensity": 86, "raman_active": true, "kinetic_energy": "S 66%, Al 33%"}, {"frequency_cm-1": 334, "symmetry": "A2", "relative_intensity": null, "raman_active": true, "kinetic_energy": "Al 62%, S 37%"}, {"frequency_cm-1": 337, "symmetry": "B1 (∥ a)", "relative_intensity": 27, "raman_active": true, "kinetic_energy": "S 57%, Al 38%"}, {"frequency_cm-1": 352, "symmetry": "B2 (∥ b)", "relative_intensity": 10, "raman_active": true, "kinetic_energy": "S 47%, Al 47%"}, {"frequency_cm-1": 392, "symmetry": "A1 (∥ c)", "relative_intensity": 1, "raman_active": true, "kinetic_energy": "S 83%, P 17%"}, {"frequency_cm-1": 392, "symmetry": "A2", "relative_intensity": null, "raman_active": true, "kinetic_energy": "S 83%, P 16%"}, {"frequency_cm-1": 449, "symmetry": "B1 (∥ a)", "relative_intensity": 16, "raman_active": true, "kinetic_energy": "S 79%, P 20%", "motion": "stretches P–S"}, {"frequency_cm-1": 454, "symmetry": "B2 (∥ b)", "relative_intensity": 1, "raman_active": true, "kinetic_energy": "S 73%, P 23%", "motion": "stretches P–S"}, {"frequency_cm-1": 544, "symmetry": "A1 (∥ c)", "relative_intensity": 95, "raman_active": true, "kinetic_energy": "P 67%, S 32%", "motion": "stretches P–S"}, {"frequency_cm-1": 558, "symmetry": "A2", "relative_intensity": null, "raman_active": true, "kinetic_energy": "P 75%, S 25%", "motion": "stretches P–S"}, {"frequency_cm-1": 568, "symmetry": "B2 (∥ b)", "relative_intensity": 100, "raman_active": true, "kinetic_energy": "P 61%, S 38%", "motion": "stretches P–S"}, {"frequency_cm-1": 579, "symmetry": "B1 (∥ a)", "relative_intensity": 0, "raman_active": true, "kinetic_energy": "P 61%, S 36%", "motion": "stretches P–S"}, {"frequency_cm-1": 589, "symmetry": "A1 (∥ c)", "relative_intensity": 55, "raman_active": true, "kinetic_energy": "P 71%, S 28%", "motion": "stretches P–S"}, {"frequency_cm-1": 590, "symmetry": "A1 (∥ c)", "relative_intensity": 52, "raman_active": true, "kinetic_energy": "P 62%, S 38%", "motion": "stretches P–S"}, {"frequency_cm-1": 595, "symmetry": "A2", "relative_intensity": null, "raman_active": true, "kinetic_energy": "P 65%, S 35%", "motion": "stretches P–S"}, {"frequency_cm-1": 604, "symmetry": "B2 (∥ b)", "relative_intensity": 39, "raman_active": true, "kinetic_energy": "P 58%, S 40%", "motion": "stretches P–S"}, {"frequency_cm-1": 606, "symmetry": "B1 (∥ a)", "relative_intensity": 30, "raman_active": true, "kinetic_energy": "P 58%, S 39%", "motion": "stretches P–S"}, {"frequency_cm-1": 615, "symmetry": "A2", "relative_intensity": null, "raman_active": true, "kinetic_energy": "P 62%, S 37%", "motion": "stretches P–S"}]}, "ground_state": {"method": "r²SCAN", "program": "dft", "energy_above_hull_meV_per_atom": 0, "magnetic_order": "none"}, "notes_on_the_results": {"notes": ["The second strongest line, at 544 cm⁻¹, is 95% as strong as the strongest, so a small error could make them change places.", "The Born charges, as means over directions and each element's atoms, are 1.33 for Ag, 2.95 for Al, 2.14 for P and −1.43 for S. A line's dipole needn't follow from the mean Born charges, since their principal values run from 0.84 to 1.70 for Ag, from 1.52 to 3.77 for Al, from 1.22 to 3.56 for P and from −2.39 to −0.65 for S.", "The remaining notes are on the crystal's structure and ground state.", "Only estimates put some other structures of this formula higher, so one may still be lower. They rest on stored DFT results in the DFT code's r²SCAN+rVV10, shifted by a fit to the scale of the DFT code's r²SCAN. Only the shift depends on structures that a learned potential relaxed."]}, "run_times": {"this_property": ["r²SCAN DFPT Γ-point phonons, permittivity and Born charges with their ground state (20 atoms, 32 k-points, further k-points of its own for the field's response): 69 s on 16 vCPUs (Intel Xeon)."]}}